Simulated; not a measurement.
{"series": "Adsorption of EtSH on NHx-ended silicon nitride, beyond DFT", "what_changes": "its form and face", "about": "These values are gathered from the members' own records, and the series may have further members that aren't given here. A pair of members is compared in the methods that have both. The methods disagree on it if two put it in opposite orders, each by more than any stated margin, and it's otherwise too close to tell if one is within that margin. Signs are counted likewise. A percentage is null where the mean size is within the margin. Agreement between methods doesn't show that they're right.", "quantities": [{"quantity": "adsorption energy, in eV", "methods_and_checks": ["Plane-wave PAW DFT, with one adsorbate in a periodic slab's cell. A learned potential proposed the poses, r²SCAN+rVV10 relaxed the best, and the other functionals took its lowest structure, which they relaxed again on metals and left as it was elsewhere, so another form may be lower in them. Each value is for the lowest structure found in which the adsorbate stays whole, counted from the clean slab and the free adsorbate, and is negative for binding. A member that reacted in every start, or in effect in its lowest structure, is missing. Reactions weren't searched for and no barrier was calculated, so a member with no remark on a lower product may be only metastable too. Members can also differ in their cell, as each one's coverage shows, and unlike surfaces in their slab's thickness and in how fully they're ended. The methods beyond DFT are single points on r²SCAN+rVV10's structures. The RPA takes the whole slab and PBEsol's orbitals, and rSE adds renormalised single excitations. A CCSD(T)-corrected value is RPA+rSE's on the slab, or failing that r²SCAN+rVV10's, plus CCSD(T)'s difference from it on a capped cluster."], "members": [{"member": "β-Si₃N₄(0001) with 6.0 NH₂ and 6.0 NH per nm²", "note": "0.7 per nm²; no bond to the surface; in r²SCAN+rVV10 its class is unchecked against measurements; in CCSD(T) its class is unchecked against measurements", "CCSD(T)-corrected": -0.37, "RPA+rSE": -0.39, "RPA": -0.3, "r²SCAN+rVV10": -0.43, "rev-vdW-DF2": -0.38, "RPBE-D3": -0.43, "HSE06-D3": -0.46, "ωB97M-V": -0.45}, {"member": "amorphous Si₃N₄ with 4.3 NH₂ and 4.3 NH per nm²", "note": "0.9 per nm²; hydrogen-bonded; counted from a metastable form of the clean slab; in r²SCAN+rVV10 its class is unchecked against measurements; in CCSD(T) its class is unchecked against measurements", "CCSD(T)-corrected": -0.56, "RPA+rSE": -0.59, "RPA": -0.45, "r²SCAN+rVV10": -0.67, "rev-vdW-DF2": -0.62, "RPBE-D3": -0.68, "HSE06-D3": -0.76, "ωB97M-V": -0.65}], "agreement": {"margin": 0.05, "all methods": {"on_each_member's_sign": {"agree": 2, "disagree": 0}, "on_each_pair's_order": {"agree": 1, "disagree": 0}}, "RPA+rSE against CCSD(T)-corrected": {"on_each_member's_sign": {"agree": 2, "disagree": 0}, "on_each_pair's_order": {"agree": 1, "disagree": 0}, "mean_difference": -0.025, "mean_absolute_difference_as_percent_of_the_mean_size": 5.4, "mean_absolute_difference_in_changes_between_members_as_percent_of_their_mean_size": 5.3}, "RPA against CCSD(T)-corrected": {"on_each_member's_sign": {"agree": 2, "disagree": 0}, "on_each_pair's_order": {"agree": 1, "disagree": 0}, "mean_difference": 0.09, "mean_absolute_difference_as_percent_of_the_mean_size": 19.4, "mean_absolute_difference_in_changes_between_members_as_percent_of_their_mean_size": 21.1}, "r²SCAN+rVV10 against CCSD(T)-corrected": {"on_each_member's_sign": {"agree": 2, "disagree": 0}, "on_each_pair's_order": {"agree": 1, "disagree": 0}, "mean_difference": -0.085, "mean_absolute_difference_as_percent_of_the_mean_size": 18.3, "mean_absolute_difference_in_changes_between_members_as_percent_of_their_mean_size": 26.3}, "rev-vdW-DF2 against CCSD(T)-corrected": {"on_each_member's_sign": {"agree": 2, "disagree": 0}, "on_each_pair's_order": {"agree": 1, "disagree": 0}, "mean_difference": -0.035, "mean_absolute_difference_as_percent_of_the_mean_size": 7.5, "mean_absolute_difference_in_changes_between_members_as_percent_of_their_mean_size": 26.3}, "RPBE-D3 against CCSD(T)-corrected": {"on_each_member's_sign": {"agree": 2, "disagree": 0}, "on_each_pair's_order": {"agree": 1, "disagree": 0}, "mean_difference": -0.09, "mean_absolute_difference_as_percent_of_the_mean_size": 19.4, "mean_absolute_difference_in_changes_between_members_as_percent_of_their_mean_size": 31.6}, "HSE06-D3 against CCSD(T)-corrected": {"on_each_member's_sign": {"agree": 2, "disagree": 0}, "on_each_pair's_order": {"agree": 1, "disagree": 0}, "mean_difference": -0.145, "mean_absolute_difference_as_percent_of_the_mean_size": 31.2, "mean_absolute_difference_in_changes_between_members_as_percent_of_their_mean_size": 57.9}, "ωB97M-V against CCSD(T)-corrected": {"on_each_member's_sign": {"agree": 2, "disagree": 0}, "on_each_pair's_order": {"agree": 1, "disagree": 0}, "mean_difference": -0.085, "mean_absolute_difference_as_percent_of_the_mean_size": 18.3, "mean_absolute_difference_in_changes_between_members_as_percent_of_their_mean_size": 5.3}}}]}